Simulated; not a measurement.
{"material": "amorphous La₅₆Si₄₄ oxynitride with 30% N", "family": "silicate, aluminate and oxynitride glasses", "design": {"Al": 0, "Mg": 0, "Sr": 0, "La": 56, "Y": 0, "Sc": 0, "Ta": 0, "Ti": 0, "nitrogen": 30}, "nominal_atomic_percent": {"La": 22.44, "Si": 17.63, "O": 41.95, "N": 17.98}, "method": "One small cell of this glass, which a learned potential quenched from the melt. r²SCAN in the DFT code relaxed the atoms without spin, in a cell whose volume the potential had set, and HSE06 was run on the result. A gap lies between a cell's highest filled and lowest empty levels at Γ, so tail and defect states count. The formation energy is from the elements' crystals and O₂ and N₂ molecules, with no correction. The quench is many orders of magnitude faster than any real melt's, and the glass has no hydrogen or pores, so a deposited film may be denser or lighter. This composition may crystallise, unmix or lose nitrogen when it is really melted.", "check_against_measurements": "None of these values has been checked against measurements.", "atoms_in_the_cell": {"La": 18, "N": 14, "O": 34, "Si": 14}, "shows_crystalline_order": false, "formation_energy_ev_per_atom": -2.809, "r2scan_gap_ev": 2.88, "hse06_gap_ev": 3.815, "relaxation": {"converged": true, "steps": 6, "energy_change_ev": -0.129, "largest_force_left_ev_per_angstrom": 0.031}, "structure_from_the_learned_potential": {"cubic_cell_side_angstrom": 10.599, "positions_angstrom": {"La": [[1.026, 7.822, 3.114], [10.586, 4.575, 1.172], [3.979, 6.042, 5.0], [10.151, 7.061, 6.756], [2.775, 7.366, 9.35], [1.982, 0.94, 0.872], [4.64, 5.455, 1.479], [5.381, 5.107, 8.34], [8.522, 0.154, 5.303], [5.698, 8.987, 6.878], [7.894, 7.225, 3.23], [8.751, 2.963, 8.05], [5.829, 1.391, 10.241], [7.136, 3.349, 3.659], [10.545, 3.444, 5.029], [7.088, 7.911, 10.217], [4.881, 2.169, 6.488], [4.456, 9.088, 2.76]], "N": [[5.796, 4.481, 5.816], [2.721, 3.765, 5.493], [0.514, 4.915, 6.871], [1.997, 0.089, 5.706], [3.41, 5.155, 10.162], [10.349, 9.819, 7.207], [7.476, 10.215, 0.767], [10.523, 0.877, 3.974], [9.559, 9.155, 10.002], [2.438, 1.914, 3.325], [8.674, 0.766, 9.109], [7.987, 1.16, 3.076], [10.111, 0.87, 1.113], [3.111, 8.991, 7.59]], "O": [[3.415, 9.944, 10.193], [8.378, 2.548, 5.625], [7.901, 5.115, 1.984], [6.268, 0.454, 5.907], [9.794, 7.079, 1.234], [3.69, 2.38, 10.415], [6.877, 9.404, 3.434], [7.769, 5.736, 7.358], [5.326, 7.512, 8.826], [2.067, 9.944, 3.048], [7.928, 8.934, 7.826], [6.271, 2.892, 8.39], [3.314, 6.997, 2.886], [5.867, 7.495, 1.608], [9.625, 3.116, 2.725], [8.763, 3.907, 10.339], [6.628, 5.521, 10.327], [1.329, 3.269, 10.464], [6.392, 7.034, 5.346], [6.391, 3.283, 1.056], [4.636, 0.507, 8.205], [2.8, 3.476, 8.137], [1.378, 8.341, 0.671], [4.221, 4.087, 3.329], [1.534, 4.536, 3.156], [1.7, 7.815, 5.497], [3.145, 5.837, 7.223], [8.269, 5.297, 4.745], [4.034, 8.811, 5.103], [0.132, 1.879, 6.885], [9.666, 7.938, 4.437], [5.428, 0.559, 2.082], [1.872, 0.62, 8.436], [0.32, 6.949, 9.31]], "Si": [[7.092, 5.588, 5.872], [2.722, 3.513, 3.778], [3.255, 10.335, 8.617], [9.617, 1.444, 2.632], [0.904, 0.47, 7.063], [8.986, 0.095, 0.105], [1.613, 0.619, 4.054], [6.979, 0.048, 2.335], [2.79, 3.615, 9.811], [9.176, 9.851, 8.419], [7.466, 4.407, 0.572], [2.149, 4.501, 6.942], [10.552, 7.904, 10.592], [2.633, 9.074, 5.963]]}}, "structure_relaxed_by_dft": {"cubic_cell_side_angstrom": 10.599, "positions_angstrom": {"La": [[1.051, 7.83, 3.102], [10.594, 4.553, 1.186], [3.988, 6.055, 5.028], [10.13, 7.053, 6.746], [2.765, 7.366, 9.348], [1.938, 0.906, 0.835], [4.628, 5.458, 1.489], [5.398, 5.117, 8.361], [8.531, 0.185, 5.314], [5.696, 9.043, 6.872], [7.911, 7.221, 3.236], [8.786, 3.016, 8.046], [5.836, 1.387, 10.24], [7.114, 3.327, 3.677], [10.582, 3.407, 5.012], [7.126, 7.893, 10.216], [4.872, 2.214, 6.494], [4.49, 9.09, 2.779]], "N": [[5.824, 4.464, 5.835], [2.7, 3.828, 5.489], [0.485, 4.9, 6.89], [1.988, 0.065, 5.692], [3.373, 5.15, 10.184], [10.356, 9.794, 7.198], [7.474, 10.218, 0.759], [10.507, 0.814, 3.961], [9.566, 9.17, 9.985], [2.35, 1.96, 3.358], [8.664, 0.778, 9.09], [7.983, 1.172, 3.069], [10.096, 0.86, 1.104], [3.125, 8.99, 7.586]], "O": [[3.401, 9.942, 10.179], [8.385, 2.548, 5.645], [7.856, 5.093, 2.023], [6.193, 0.513, 5.851], [9.758, 7.092, 1.213], [3.651, 2.36, 10.413], [6.904, 9.404, 3.438], [7.806, 5.689, 7.365], [5.359, 7.531, 8.831], [2.114, 9.969, 3.021], [7.929, 8.951, 7.811], [6.286, 2.922, 8.434], [3.338, 7.012, 2.877], [5.87, 7.518, 1.599], [9.662, 3.096, 2.736], [8.757, 3.927, 10.367], [6.625, 5.512, 10.347], [1.292, 3.243, 10.441], [6.428, 7.035, 5.405], [6.394, 3.263, 1.056], [4.658, 0.494, 8.206], [2.793, 3.476, 8.141], [1.355, 8.344, 0.665], [4.224, 4.087, 3.332], [1.568, 4.588, 3.099], [1.697, 7.806, 5.488], [3.131, 5.851, 7.256], [8.286, 5.286, 4.761], [4.04, 8.779, 5.111], [0.128, 1.851, 6.853], [9.702, 7.871, 4.416], [5.435, 0.551, 2.084], [1.886, 0.625, 8.417], [0.317, 6.956, 9.305]], "Si": [[7.113, 5.569, 5.888], [2.719, 3.544, 3.778], [3.265, 10.342, 8.605], [9.617, 1.424, 2.63], [0.902, 0.451, 7.053], [8.98, 0.099, 0.083], [1.601, 0.606, 4.051], [6.984, 0.046, 2.331], [2.765, 3.607, 9.815], [9.182, 9.864, 8.405], [7.454, 4.399, 0.596], [2.133, 4.52, 6.965], [10.54, 7.905, 10.58], [2.637, 9.058, 5.96]]}}, "run_times": ["a learned potential's quench at 7 K/ps in LAMMPS, 4 melts to a run, 4 runs (399 to 402 atoms): 3,581 to 3,732 s each on 4 vCPUs (AMD EPYC).", "a learned potential's quench of 6 small cells in LAMMPS (80 atoms): 233 s on 4 vCPUs (AMD EPYC).", "r²SCAN relaxation, 6 runs (80 to 82 atoms): 37 to 78 s each on 16 vCPUs (AMD EPYC, Intel Xeon).", "r²SCAN single point, 6 runs (80 to 82 atoms): 9 to 21 s each on 16 vCPUs (AMD EPYC).", "HSE06 single point, 6 runs (80 to 82 atoms): 62 to 245 s each on 16 vCPUs (AMD EPYC, Intel Xeon)."]}